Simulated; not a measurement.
{"formula": "BaBi7Ti6O24", "space_group": "P1", "property": "Bader charges", "method": {"name": "r²SCAN, with Bader's analysis of the density", "program": "our DFT code", "known_error": "In our tests on over 100 crystals, our DFT code's and VASP's mean charges of an element differed by 0.01 e in the median, and by about 0.3 e at most, in perchlorates, where our DFT code's match a calculation with all the electrons."}, "notes": ["Sites are numbered by element in the order of the structure's list, and are given only where an element's atoms differ by 0.05 e or more.", "A Bader charge is not an oxidation state: in a salt it's usually smaller, and in an alloy it also counts how the atoms share the space.", "Our own script averages the atoms' charges, and gives any maximum of the density on a bond between two like atoms of a non-metal or metalloid to those atoms.", "The values leave out spin–orbit coupling.", "The remaining notes are on the crystal's structure and ground state.", "r²SCAN can choose the wrong magnetic order, or give one to a crystal that really has none."], "caution": "The crystal's structure or ground state is in some doubt; see the notes after the results.", "values": {"mean_charges_e": {"Ba": 1.59, "Bi": 2.01, "Ti": 2.3, "O": -1.23}, "charges_of_unlike_sites_e": {"Bi1": 1.97, "Bi2": 1.98, "Bi3": 2.14, "Bi4": 2.0, "Bi5": 1.96, "Bi6": 2.0, "Bi7": 2.02, "O1": -1.16, "O2": -1.2, "O3": -1.22, "O4": -1.23, "O5": -1.23, "O6": -1.26, "O7": -1.22, "O8": -1.28, "O9": -1.23, "O10": -1.23, "O11": -1.27, "O12": -1.16, "O13": -1.24, "O14": -1.2, "O15": -1.2, "O16": -1.18, "O17": -1.22, "O18": -1.28, "O19": -1.28, "O20": -1.26, "O21": -1.22, "O22": -1.24, "O23": -1.19, "O24": -1.25}, "mean_basin_volumes_Å3": {"Ba": 20.6, "Bi": 17.8, "Ti": 7.2, "O": 12.9}}, "structure": {"cell": {"a": 5.39, "b": 5.407, "c": 17.317, "alpha": 99.02, "beta": 90.39, "gamma": 90.18}, "sites": [["Ba", "1a", 0.0038, -0.0096, -0.0021], ["Bi", "1a", 0.0101, 0.7908, 0.6893], ["Bi", "1a", 0.4817, 0.2895, 0.6898], ["Bi", "1a", 0.4819, 0.5859, 0.2638], ["Bi", "1a", 0.5123, 0.7045, 0.5396], ["Bi", "1a", 0.5247, 0.4523, 0.9695], ["Bi", "1a", 0.9723, 0.2062, 0.5395], ["Bi", "1a", 0.9887, 0.106, 0.2525], ["Ti", "1a", 0.0039, 0.425, 0.8539], ["Ti", "1a", 0.476, 0.1922, 0.3802], ["Ti", "1a", 0.4809, 0.0675, 0.1294], ["Ti", "1a", 0.4889, 0.9131, 0.8538], ["Ti", "1a", 0.9904, 0.5686, 0.1279], ["Ti", "1a", 0.988, 0.7039, 0.3809], ["O", "1a", 0.0132, 0.3707, 0.7524], ["O", "1a", 0.069, 0.6862, 0.253], ["O", "1a", 0.178, 0.0167, 0.3818], ["O", "1a", 0.1783, 0.291, 0.1349], ["O", "1a", 0.2361, 0.0196, 0.6171], ["O", "1a", 0.2392, 0.6915, 0.8822], ["O", "1a", 0.2677, 0.795, 0.12], ["O", "1a", 0.2508, 0.1978, 0.8856], ["O", "1a", 0.2509, 0.5196, 0.6174], ["O", "1a", 0.2811, 0.5102, 0.3768], ["O", "1a", 0.4134, 0.169, 0.2541], ["O", "1a", 0.4758, 0.8748, 0.7522], ["O", "1a", 0.5172, 0.0856, 0.0249], ["O", "1a", 0.5593, 0.2585, 0.482], ["O", "1a", 0.6942, 0.9124, 0.3441], ["O", "1a", 0.6971, 0.395, 0.1631], ["O", "1a", 0.7363, 0.0232, 0.6176], ["O", "1a", 0.7357, 0.1961, 0.8845], ["O", "1a", 0.734, 0.6798, 0.8816], ["O", "1a", 0.7715, 0.8879, 0.1486], ["O", "1a", 0.7498, 0.5233, 0.6175], ["O", "1a", 0.7572, 0.4292, 0.3458], ["O", "1a", 0.9219, 0.7587, 0.4834], ["O", "1a", 0.9192, 0.5044, 0.0227]], "relaxed_in": "r²SCAN", "starting_structure": "a guess, made by putting other elements into another crystal's structure, and relaxing or resizing it with learned potentials"}, "ground_state": {"method": "r²SCAN", "program": "our DFT code", "energy_above_hull_meV_per_atom": 20, "magnetic_order": "ferromagnetic", "kind_of_order_is_decided_in_this_method": false}, "notes_on_the_results": {"notes": ["The remaining notes are on the crystal's structure and ground state.", "The magnetic order is undecided, since the lowest states are too close to rank with confidence.", "The gap depends on the order: in r²SCAN and on the same k-points, another state, with opposed spins and no net moment, has a gap that is 0.17 eV wider.", "The ground state's band edges weren't searched for again with spin–orbit coupling, so its gap with that may be too wide.", "In r²SCAN, a gap as narrow as this crystal's is often half the real one, or less."]}, "run_times": {"this_property": ["Our DFT code, r²SCAN single point with Bader charges (38 atoms, 98 k-points, spin-polarised): 3.6 min on 16 vCPUs (AMD EPYC)."]}}